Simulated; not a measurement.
{"series": "On surfaces of HfO₂ that end in a halide, a metal atom takes 2 NH₃", "what_changes": "the face or the site", "about": "These values are gathered from the members' own records, and the series may have further members that aren't given here. A pair of members is compared in the methods that have both. The methods disagree on it if two put it in opposite orders, each by more than any stated margin, and it's otherwise too close to tell if one is within that margin. Signs are counted likewise. A percentage is null where the mean size is within the margin. Agreement between methods doesn't show that they're right.", "quantities": [{"quantity": "the energy to take up the last ligand, in eV", "methods_and_checks": ["A model of a step in thermal atomic layer etching. Materials and reagents are varied systematically, so this pair needn't be a known or workable etch. Each value is the energy of its equation's right side less the left, so a large positive one is a very unfavourable step. What isn't in square brackets is a gas. Each gas is the one written molecule, though some would condense or form dimers, as those of Al and Ga do strongly. Plane-wave PAW DFT, with no zero-point terms. Learned potentials proposed the structures, r²SCAN+rVV10 converged them, and any other method is a single point on those. RPBE has no dispersion term, so can put a state that dispersion binds, as it does a large adsorbed molecule, far too high. This sort of step hasn't been checked against measurements on surfaces. With two or more ligands on the atom, one search alone can miss a far lower form. "], "members": [{"member": "amorphous HfO₂ with 6.7 F per nm²", "note": "[Hf with 1 NH₃] + NH₃ → [Hf with 2 NH₃]. It starts from a rebuilt surface, 0.21 eV below the prepared one in r²SCAN+rVV10, in which the Hf atom has 5 F and 1 O as neighbours. An O and an F beside that atom have traded sites. With 1 NH₃, 1 of the surface's own O has changed site. That state's energy includes this, on which the methods can differ much. With 2 NH₃, 1 of the surface's own O has changed site. That state's energy includes this, on which the methods can differ much. By a learned potential, the surface with 2 NH₃ on its Hf atom is metastable by about 0.6 eV. The whole face can rebuild to a lower form. Its own record lists a doubt.", "r²SCAN+rVV10": -0.67, "HSE06-D3(BJ)": -0.77, "rev-vdW-DF2": -0.75, "RPBE": -0.91, "ωB97M-V": -0.64}, {"member": "chlorinated monoclinic HfO₂(-111), with 9.2 Cl per nm²", "note": "[Hf with 1 NH₃] + NH₃ → [Hf with 2 NH₃]. It starts from a rebuilt surface, 0.76 eV below the prepared one in r²SCAN+rVV10, in which the Hf atom has already come out onto the surface, 3.2 Å from its site, and has 5 Cl and 1 O as neighbours. Some O and Cl have also changed sites. With 2 NH₃, 1 of the surface's own O has changed site. That state's energy includes this, on which the methods can differ much. With 2 NH₃, the Hf atom has moved 4.0 Å from its place in the rebuilt surface, and is already partly removed. Its own record lists a doubt.", "r²SCAN+rVV10": -0.69, "HSE06-D3(BJ)": -0.6, "rev-vdW-DF2": -0.65, "ωB97M-V": -0.56}, {"member": "fluorinated monoclinic HfO₂(-111), with 18.3 F per nm²", "note": "[Hf with 1 NH₃] + NH₃ → [Hf with 2 NH₃]. It starts from a rebuilt surface, 1.19 eV below the prepared one in r²SCAN+rVV10, in which the Hf atom has already come out onto the surface, 6.3 Å from its site, and has 6 F as neighbours. An O and an F have also traded sites 8 Å from that atom, which gives 0.2 eV of that gain. With 1 NH₃, 1 of the surface's own O has changed site. That state's energy includes this, on which the methods can differ much. With 2 NH₃, 1 of the surface's own O has changed site. That state's energy includes this, on which the methods can differ much. With 2 NH₃, the Hf atom has moved 2.0 Å from its place in the rebuilt surface. The whole face can rebuild to a lower form. Its own record lists a doubt.", "r²SCAN+rVV10": -1.26, "HSE06-D3(BJ)": -1.17, "rev-vdW-DF2": -1.07, "RPBE": -0.47, "ωB97M-V": -1.2}]}, {"quantity": "the energy for the atom to leave with its ligands, in eV", "methods_and_checks": ["A model of a step in thermal atomic layer etching. Materials and reagents are varied systematically, so this pair needn't be a known or workable etch. Each value is the energy of its equation's right side less the left, so a large positive one is a very unfavourable step. What isn't in square brackets is a gas. Each gas is the one written molecule, though some would condense or form dimers, as those of Al and Ga do strongly. Plane-wave PAW DFT, with no zero-point terms. Learned potentials proposed the structures, r²SCAN+rVV10 converged them, and any other method is a single point on those. RPBE has no dispersion term, so can put a state that dispersion binds, as it does a large adsorbed molecule, far too high. This sort of step hasn't been checked against measurements on surfaces. With two or more ligands on the atom, one search alone can miss a far lower form. "], "members": [{"member": "amorphous HfO₂ with 6.7 F per nm²", "note": "[Hf with 2 NH₃] → [vacancy] + HfF₄(NH₃)₂. It starts from a rebuilt surface, 0.21 eV below the prepared one in r²SCAN+rVV10, in which the Hf atom has 5 F and 1 O as neighbours. An O and an F beside that atom have traded sites. With 2 NH₃, 1 of the surface's own O has changed site. That state's energy includes this, on which the methods can differ much. Around the vacancy, 1 of the surface's own O has changed site. That state's energy includes this, on which the methods can differ much. By a learned potential, the surface with 2 NH₃ on its Hf atom is metastable by about 0.6 eV. The whole face can rebuild to a lower form. Its own record lists a doubt.", "r²SCAN+rVV10": 4.45, "HSE06-D3(BJ)": 4.29, "rev-vdW-DF2": 3.61, "RPBE": 1.55, "ωB97M-V": 4.57}, {"member": "chlorinated monoclinic HfO₂(-111), with 9.2 Cl per nm²", "note": "[Hf with 2 NH₃] → [vacancy] + HfCl₄(NH₃)₂. It starts from a rebuilt surface, 0.76 eV below the prepared one in r²SCAN+rVV10, in which the Hf atom has already come out onto the surface, 3.2 Å from its site, and has 5 Cl and 1 O as neighbours. Some O and Cl have also changed sites. With 2 NH₃, 1 of the surface's own O has changed site. That state's energy includes this, on which the methods can differ much. With 2 NH₃, the Hf atom has moved 4.0 Å from its place in the rebuilt surface, and is already partly removed. Around the vacancy, 1 of the surface's own O has changed site. That state's energy includes this, on which the methods can differ much. Its own record lists a doubt.", "r²SCAN+rVV10": 1.9, "HSE06-D3(BJ)": 2.12, "rev-vdW-DF2": 1.59, "RPBE": -0.08, "ωB97M-V": 2.0}, {"member": "fluorinated monoclinic HfO₂(-111), with 18.3 F per nm²", "note": "[Hf with 2 NH₃] → [vacancy] + HfF₄(NH₃)₂. It starts from a rebuilt surface, 1.19 eV below the prepared one in r²SCAN+rVV10, in which the Hf atom has already come out onto the surface, 6.3 Å from its site, and has 6 F as neighbours. An O and an F have also traded sites 8 Å from that atom, which gives 0.2 eV of that gain. With 2 NH₃, 1 of the surface's own O has changed site. That state's energy includes this, on which the methods can differ much. With 2 NH₃, the Hf atom has moved 2.0 Å from its place in the rebuilt surface. The whole face can rebuild to a lower form. Its own record lists a doubt.", "r²SCAN+rVV10": 3.7, "HSE06-D3(BJ)": 3.44, "rev-vdW-DF2": 2.86, "RPBE": 0.6, "ωB97M-V": 3.74}], "agreement": {"margin": 0.03, "all methods but RPBE": {"on_each_member's_sign": {"agree": 3, "disagree": 0}, "on_each_pair's_order": {"agree": 3, "disagree": 0}}, "all methods": {"on_each_member's_sign": {"agree": 2, "disagree": 1}, "on_each_pair's_order": {"agree": 3, "disagree": 0}}, "HSE06-D3(BJ) against r²SCAN+rVV10": {"on_each_member's_sign": {"agree": 3, "disagree": 0}, "on_each_pair's_order": {"agree": 3, "disagree": 0}, "mean_difference": -0.0667, "mean_absolute_difference_as_percent_of_the_mean_size": 6.4, "mean_absolute_difference_in_changes_between_members_as_percent_of_their_mean_size": 18.8}, "rev-vdW-DF2 against r²SCAN+rVV10": {"on_each_member's_sign": {"agree": 3, "disagree": 0}, "on_each_pair's_order": {"agree": 3, "disagree": 0}, "mean_difference": -0.663, "mean_absolute_difference_as_percent_of_the_mean_size": 19.8, "mean_absolute_difference_in_changes_between_members_as_percent_of_their_mean_size": 20.8}, "ωB97M-V against r²SCAN+rVV10": {"on_each_member's_sign": {"agree": 3, "disagree": 0}, "on_each_pair's_order": {"agree": 3, "disagree": 0}, "mean_difference": 0.0867, "mean_absolute_difference_as_percent_of_the_mean_size": 2.6, "mean_absolute_difference_in_changes_between_members_as_percent_of_their_mean_size": 3.1}, "RPBE against r²SCAN+rVV10": {"on_each_member's_sign": {"agree": 2, "disagree": 1}, "on_each_pair's_order": {"agree": 3, "disagree": 0}, "mean_difference": -2.66, "mean_absolute_difference_as_percent_of_the_mean_size": 79.4, "mean_absolute_difference_in_changes_between_members_as_percent_of_their_mean_size": 43.9}}}, {"quantity": "the energy of the whole removal from this site, in eV", "methods_and_checks": ["A model of a step in thermal atomic layer etching. Materials and reagents are varied systematically, so this pair needn't be a known or workable etch. Each value is the energy of its equation's right side less the left, so a large positive one is a very unfavourable step. What isn't in square brackets is a gas. Each gas is the one written molecule, though some would condense or form dimers, as those of Al and Ga do strongly. Plane-wave PAW DFT, with no zero-point terms. Learned potentials proposed the structures, r²SCAN+rVV10 converged them, and any other method is a single point on those. RPBE has no dispersion term, so can put a state that dispersion binds, as it does a large adsorbed molecule, far too high. This sort of step hasn't been checked against measurements on surfaces. With two or more ligands on the atom, one search alone can miss a far lower form. "], "members": [{"member": "amorphous HfO₂ with 6.7 F per nm²", "note": "[surface] + 2 NH₃ → [vacancy] + HfF₄(NH₃)₂. It starts from a rebuilt surface, 0.21 eV below the prepared one in r²SCAN+rVV10, in which the Hf atom has 5 F and 1 O as neighbours. An O and an F beside that atom have traded sites. Around the vacancy, 1 of the surface's own O has changed site. That state's energy includes this, on which the methods can differ much. The whole face can rebuild to a lower form. Its own record lists a doubt.", "r²SCAN+rVV10": 2.49, "HSE06-D3(BJ)": 2.37, "rev-vdW-DF2": 1.85, "RPBE": 0.73, "ωB97M-V": 2.64}, {"member": "chlorinated monoclinic HfO₂(-111), with 9.2 Cl per nm²", "note": "[surface] + 2 NH₃ → [vacancy] + HfCl₄(NH₃)₂. It starts from a rebuilt surface, 0.76 eV below the prepared one in r²SCAN+rVV10, in which the Hf atom has already come out onto the surface, 3.2 Å from its site, and has 5 Cl and 1 O as neighbours. Some O and Cl have also changed sites. Around the vacancy, 1 of the surface's own O has changed site. That state's energy includes this, on which the methods can differ much. Its own record lists a doubt.", "r²SCAN+rVV10": 0.21, "HSE06-D3(BJ)": 0.55, "rev-vdW-DF2": 0.04, "RPBE": -1.16, "ωB97M-V": 0.41}, {"member": "fluorinated monoclinic HfO₂(-111), with 18.3 F per nm²", "note": "[surface] + 2 NH₃ → [vacancy] + HfF₄(NH₃)₂. It starts from a rebuilt surface, 1.19 eV below the prepared one in r²SCAN+rVV10, in which the Hf atom has already come out onto the surface, 6.3 Å from its site, and has 6 F as neighbours. An O and an F have also traded sites 8 Å from that atom, which gives 0.2 eV of that gain. The whole face can rebuild to a lower form. Its own record lists a doubt.", "r²SCAN+rVV10": 0.73, "HSE06-D3(BJ)": 0.69, "rev-vdW-DF2": 0.41, "RPBE": -0.22, "ωB97M-V": 0.84}], "agreement": {"margin": 0.03, "all methods but RPBE": {"on_each_member's_sign": {"agree": 3, "disagree": 0}, "on_each_pair's_order": {"agree": 3, "disagree": 0}}, "all methods": {"on_each_member's_sign": {"agree": 1, "disagree": 2}, "on_each_pair's_order": {"agree": 3, "disagree": 0}}, "HSE06-D3(BJ) against r²SCAN+rVV10": {"on_each_member's_sign": {"agree": 3, "disagree": 0}, "on_each_pair's_order": {"agree": 3, "disagree": 0}, "mean_difference": 0.06, "mean_absolute_difference_as_percent_of_the_mean_size": 14.6, "mean_absolute_difference_in_changes_between_members_as_percent_of_their_mean_size": 20.2}, "rev-vdW-DF2 against r²SCAN+rVV10": {"on_each_member's_sign": {"agree": 3, "disagree": 0}, "on_each_pair's_order": {"agree": 3, "disagree": 0}, "mean_difference": -0.377, "mean_absolute_difference_as_percent_of_the_mean_size": 32.9, "mean_absolute_difference_in_changes_between_members_as_percent_of_their_mean_size": 20.6}, "ωB97M-V against r²SCAN+rVV10": {"on_each_member's_sign": {"agree": 3, "disagree": 0}, "on_each_pair's_order": {"agree": 3, "disagree": 0}, "mean_difference": 0.153, "mean_absolute_difference_as_percent_of_the_mean_size": 13.4, "mean_absolute_difference_in_changes_between_members_as_percent_of_their_mean_size": 3.9}, "RPBE against r²SCAN+rVV10": {"on_each_member's_sign": {"agree": 1, "disagree": 2}, "on_each_pair's_order": {"agree": 3, "disagree": 0}, "mean_difference": -1.36, "mean_absolute_difference_as_percent_of_the_mean_size": 119.0, "mean_absolute_difference_in_changes_between_members_as_percent_of_their_mean_size": 35.5}}}]}